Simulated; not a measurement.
{"material": "Fm-3m ZrB₁₂(110) on R-3c LaAlO₃(11-20)", "family": "metals on semiconductors and insulators", "design": {"substrate": "LaAlO3", "film": "ZrB12", "fit": 1}, "method": "One abrupt interface between two stoichiometric slabs in vacuum, at 0 K, with the film strained to the substrate. Indices are on the axes of each space group's standard setting. Each crystal was relaxed beforehand in r²SCAN+rVV10 in VASP. The learned potential PET-MAD ranked its faces and endings, and with D3 chose the arrangement, and but for magnetic metals and some other magnets set the film's thinning and inner displacements and each slab's far face, which DFT holds as they are. r²SCAN+rVV10 in our DFT code (PAW, 480 eV, dipole correction) relaxed up to 6 Å on each side of the interface, and the same atoms of each slab alone, for up to three pairs of endings. The values are those of the pair with the highest work of separation less the cost of its two cuts, which is the potential's less what the bare slabs gain in DFT. Band edges are those of the unstrained bulk crystals in HSE06, plus any spin–orbit shift from r²SCAN in VASP, lined up by the atoms' potentials in each slab's middle, and followed to the interface along any field there.", "check_against_measurements": {"summary": "The barriers were compared with published measurements on 249 pairs, whatever face was measured and with a pair's two barriers related by its measured gap, and were 0.45 eV off for electrons and 0.53 for holes (root mean square), with the largest misses on wide gaps. Their differences between two substrates under one metal beat predicting none, though for electrons only narrowly without the gaps of over 5 eV, but those between two metals on one substrate didn't: they were 0.44 eV off against 0.38, though 70% of those measured at 0.2 eV or more had the right sign. The works were compared with those of 62 pairs, mostly from liquid drops on ceramics or glass and then raised by 28% (the median by which the solid metals' calculated surface energies exceed their liquids' measured surface tensions), and were 0.76 J/m² too high on average, most of all on nitrides, SiC and diamond, and their differences were worse than predicting none (1.04 against 0.54 J/m²). The dipole is unchecked. Where two metals' barriers were calculated to differ by 0.65 eV or more, the measured difference was typically a third of that, so a ranking of metals is the calculation's, and may not hold in real contacts. The 25 electron barriers that were calculated at 0.6 eV or less, with 1.5 eV or more for holes, were 0.5 eV too low on average. About a fifth of the library was added after this comparison: most of its magnets, ordered alloys and semimetals, every crystal of over 24 atoms, and those with Pr, Nd or a noble gas. Eleven electron barriers with those metals, seven of them Cr's, were then 0.77 eV off, or 0.43 without Cr on BN, which was 2.2 eV too low. Three more were stopped unfinished.", "properties": {"electron barrier": {"bar": "missed, with an error in a change of substrate of 0.63 eV, against a bar of 0.40 and 1.31 for predicting no change", "least_change_taken_as_resolved": "0.65 eV"}, "hole barrier": {"bar": "missed, with an error in a change of substrate of 0.80 eV, against a bar of 0.40 and 1.71 for predicting no change", "least_change_taken_as_resolved": "0.8 eV"}}, "failed": {"a barrier's change between two metals on one substrate": "an error of 0.44 eV, against a bar of 0.40 and 0.38 for predicting no change", "work of separation": "an error in a change of 1.04 J/m², against a bar of 0.45 and 0.54 for predicting no change"}}, "known_limit": "Against measurements of liquid metals on crystals with a gap, this method's works of separation did worse than predicting no change. They are those of ideal, clean faces, and can be many times the measured ones, above all on diamond, SiC and nitrides.", "warnings": ["Nothing tests how far the two crystals would react in time, or whether this interface could be grown. Other faces, endings or oxygen contents can give very different values."], "caution": "Some of these results are doubtful; see the notes after them.", "substrate": {"formula": "LaAlO3", "space_group": "R-3c", "lattice_lengths_A": [5.35, 5.35, 13.066], "face": "(11-20)", "cells_in_the_ending": 1, "outer_planes_before_relaxing": "O₂, La₂Al₂O at 1.2 Å, O at 1.4 Å, O₄ at 2.6 Å (the cut goes through a plane of O₄, and leaves it partly filled, with O₂)", "on_the_relaxed_bare_face": "each element's outermost atom lies at a depth of 0.0 Å for O, 0.9 Å for La and 1.1 Å for Al", "hse06_gap_eV": 5.24, "r2scan_rvv10_gap_without_spin_orbit_coupling_eV": 4.34, "spin_orbit_coupling_included": true, "bare_ionisation_energy_eV": 7.54, "bare_electron_affinity_eV": 2.3}, "film": {"formula": "ZrB12", "space_group": "Fm-3m", "lattice_lengths_A": [7.388, 7.388, 7.388], "face": "(110)", "cells_in_the_ending": 1, "outer_planes_before_relaxing": "B₅, B₅ at 0.9 Å, ZrB₂ at 1.8 Å, B₅ at 2.6 Å", "on_the_relaxed_bare_face": "each element's outermost atom lies at a depth of 0.0 Å for B and 1.7 Å for Zr", "note": "The lattice lengths are the unstrained crystal's, and the bare levels the strained film's.", "bare_work_function_eV": 5.1}, "fit": "1 cell of ZrB₁₂(110) on 1 of LaAlO₃(11-20), with [1-10] along [1-10-1], in 40.4 Å² and 122 atoms; the film is strained by +2.4% and +2.1% in the plane and −0.4% along its normal", "values": {"electron_barrier_eV": 1.32, "hole_barrier_eV": 3.93, "work_of_separation_J_per_m2": 2.19, "shortest_distance_across_A": 1.44, "interface_dipole_eV": 1.49}, "standard_errors": {}, "definitions": {"electron_barrier_eV": "The substrate's conduction edge less the Fermi level.", "hole_barrier_eV": "The Fermi level less the substrate's valence edge.", "work_of_separation_J_per_m2": "The energy to part the interface into two relaxed slabs, with the film still strained.", "shortest_distance_across_A": "The shortest distance between an atom of the substrate and one of the film.", "interface_dipole_eV": "How far joining raises the film's levels against the substrate's, from where a common vacuum level puts them."}, "search": ["the learned potential PET-MAD, with D3's dispersion, relaxed 72 placings of 9 pairs of endings, and has a work of separation of 2.48 J/m² for this one", "LaAlO₃ ends, before relaxing and in one cell of its face, in O₂, La₂Al₂O at 1.2 Å, O at 1.4 Å, O₄ at 2.6 Å (the cut goes through a plane of O₄, and leaves it partly filled, with O₂)", "ZrB₁₂ ends, before relaxing and in one cell of its face, in B₅, B₅ at 0.9 Å, ZrB₂ at 1.8 Å, B₅ at 2.6 Å"], "other_endings": ["in the same DFT with LaAlO₃ ending in O₂, La₂Al₂O at 1.4 Å, O at 1.6 Å, O₄ at 2.8 Å (the cut goes through a plane of O₄, and leaves it partly filled, with O₂), which ranks 0.21 J/m² behind: electron barrier 0.97 eV, hole barrier 4.27 eV, dipole +1.93 eV and work of separation 2.13 J/m², with a bare ionisation energy of 7.44 eV for LaAlO₃ and B–O nearest across (its joined cell's furthest atom, of B, moved 0.47 Å)", "in the same DFT with LaAlO₃ ending in O₂, La₂Al₂O at 1.4 Å, O at 1.6 Å, O₄ at 2.8 Å (the cut goes through a plane of O₄, and leaves it partly filled, with O₂), which ranks 0.23 J/m² behind: electron barrier 0.85 eV, hole barrier 4.39 eV, dipole +1.85 eV and work of separation 2.06 J/m², with a bare ionisation energy of 7.64 eV for LaAlO₃ and B–O nearest across (its joined cell's furthest atom, of B, moved 0.52 Å)"], "bonding": "shortest distance across 1.44 Å (B–O, the film's atom first); contacts within 1.17 times their covalent radii and 0.7 Å of both atoms' shortest: B–O 5.0 per nm² at 1.44–1.49 Å, B–La 9.9 per nm² at 3.08–3.22 Å", "structure": {"cell_A": [[5.339, 0.0, 0.0], [-0.02, 7.558, 0.0], [0.0, 0.0, 43.2]], "symbols": "O O O La La Al Al O O O O O O La La Al Al O O O O O O La La Al Al O O O O O O La La Al Al O O O O O O La La Al Al O O O O O O La La Al Al O O O O O O La La Al Al O O O Zr B B B B B B B B B B B B Zr B B B B B B B B B B B B Zr B B B B B B B B B B B B Zr B B B B B B B B B B B B", "substrate_atoms": 70, "positions_from_the_learned_potential_A": [[1.66, 3.76, 7.32], [3.66, 0.02, 7.32], [-0.01, 5.67, 8.23], [2.65, 5.67, 8.25], [2.66, 1.89, 8.29], [5.11, 7.54, 8.42], [0.2, 3.8, 8.41], [-0.01, 1.89, 8.35], [3.89, 3.82, 9.42], [1.41, 7.51, 9.43], [4.13, 7.5, 9.92], [1.18, 3.83, 9.92], [2.67, 1.89, 10.91], [-0.0, 1.89, 11.02], [-0.01, 5.67, 11.04], [2.66, 3.77, 11.01], [2.67, 0.01, 11.01], [2.65, 5.67, 11.1], [1.22, 0.08, 12.23], [4.11, 3.7, 12.23], [1.46, 3.69, 12.49], [3.87, 0.09, 12.49], [5.32, 5.67, 13.54], [2.65, 5.67, 13.69], [2.66, 1.89, 13.69], [5.32, 7.56, 13.69], [5.33, 3.78, 13.69], [5.33, 1.89, 13.84], [3.92, 3.89, 14.95], [1.39, 7.45, 14.95], [4.06, 7.45, 15.1], [1.25, 3.89, 15.1], [2.66, 1.89, 16.21], [5.33, 1.89, 16.36], [5.32, 5.67, 16.36], [2.66, 3.78, 16.36], [2.65, 7.56, 16.36], [2.65, 5.67, 16.51], [1.26, 0.11, 17.63], [4.07, 3.67, 17.63], [1.4, 3.67, 17.78], [3.93, 0.11, 17.78], [5.32, 5.67, 18.89], [2.65, 5.67, 19.04], [2.66, 1.89, 19.04], [5.32, 7.56, 19.04], [5.33, 3.78, 19.04], [5.33, 1.89, 19.19], [3.88, 3.87, 20.26], [1.4, 7.46, 20.28], [4.07, 7.48, 20.5], [1.22, 3.86, 20.51], [2.65, 1.89, 21.62], [0.0, 1.86, 21.7], [-0.01, 5.68, 21.67], [2.68, 3.77, 21.71], [2.65, 0.01, 21.72], [2.66, 5.67, 21.84], [1.21, 0.07, 22.91], [4.14, 3.69, 22.84], [1.52, 3.71, 23.31], [3.86, 0.09, 23.27], [0.01, 5.63, 24.17], [2.67, 5.72, 24.35], [2.66, 1.85, 24.51], [0.0, 7.55, 24.39], [5.24, 3.77, 24.24], [0.05, 1.93, 24.39], [3.79, 3.89, 25.4], [1.51, 7.42, 25.46], [5.27, 4.2, 35.86], [1.81, 0.42, 35.79], [3.5, 0.41, 35.88], [2.98, 4.2, 35.35], [4.54, 1.7, 35.44], [0.87, 6.53, 35.5], [4.53, 6.69, 35.45], [0.88, 1.87, 35.5], [3.63, 2.85, 34.5], [1.8, 5.27, 34.66], [3.62, 5.54, 34.51], [1.8, 3.12, 34.66], [0.38, 0.42, 34.61], [2.89, 0.42, 33.39], [4.52, 4.2, 33.58], [0.93, 4.2, 33.56], [0.21, 0.42, 32.87], [1.9, 5.5, 32.81], [3.69, 2.87, 32.74], [1.91, 2.89, 32.81], [3.68, 5.52, 32.74], [1.05, 6.7, 31.95], [4.6, 1.67, 31.95], [1.06, 1.69, 31.95], [4.58, 6.72, 31.95], [2.8, 4.19, 31.91], [0.09, 4.23, 31.12], [1.96, 0.41, 31.02], [3.72, 0.41, 31.0], [2.76, 4.21, 30.19], [4.63, 1.74, 30.2], [1.07, 6.65, 30.16], [4.61, 6.66, 30.18], [1.09, 1.74, 30.17], [3.74, 2.96, 29.4], [1.94, 5.49, 29.2], [3.73, 5.46, 29.33], [1.95, 2.9, 29.21], [0.22, 0.41, 29.4], [2.84, 0.38, 28.69], [4.53, 4.21, 28.25], [0.93, 4.23, 28.39], [0.37, 0.41, 27.73], [1.82, 5.28, 27.31], [3.59, 2.69, 27.7], [1.84, 3.19, 27.34], [3.63, 5.7, 27.57], [0.98, 6.74, 26.66], [4.45, 1.31, 26.98], [0.74, 1.95, 27.06], [4.46, 7.13, 26.79], [3.36, 4.13, 26.76]], "relaxed_positions_A": [[1.66, 3.76, 7.32], [3.66, 0.02, 7.32], [-0.01, 5.67, 8.23], [2.65, 5.67, 8.25], [2.66, 1.89, 8.29], [5.11, 7.54, 8.42], [0.2, 3.8, 8.41], [-0.01, 1.89, 8.35], [3.89, 3.82, 9.42], [1.41, 7.51, 9.43], [4.13, 7.5, 9.92], [1.18, 3.83, 9.92], [2.67, 1.89, 10.91], [-0.0, 1.89, 11.02], [-0.01, 5.67, 11.04], [2.66, 3.77, 11.01], [2.67, 0.01, 11.01], [2.65, 5.67, 11.1], [1.22, 0.08, 12.23], [4.11, 3.7, 12.23], [1.46, 3.69, 12.49], [3.87, 0.09, 12.49], [5.32, 5.67, 13.54], [2.65, 5.67, 13.69], [2.66, 1.89, 13.69], [5.32, 7.56, 13.69], [5.33, 3.78, 13.69], [5.33, 1.89, 13.84], [3.92, 3.89, 14.95], [1.39, 7.45, 14.95], [4.06, 7.45, 15.1], [1.25, 3.89, 15.1], [2.66, 1.89, 16.21], [5.33, 1.89, 16.36], [5.32, 5.67, 16.36], [2.66, 3.78, 16.36], [2.65, 7.56, 16.36], [2.65, 5.67, 16.51], [1.26, 0.11, 17.63], [4.07, 3.67, 17.63], [1.4, 3.67, 17.78], [3.93, 0.11, 17.78], [5.32, 5.67, 18.89], [2.65, 5.67, 19.04], [2.66, 1.89, 19.04], [5.32, 7.56, 19.04], [5.33, 3.78, 19.04], [5.33, 1.89, 19.19], [3.87, 3.87, 20.24], [1.42, 7.46, 20.27], [4.08, 7.48, 20.5], [1.21, 3.86, 20.52], [2.66, 1.89, 21.6], [0.0, 1.86, 21.73], [-0.01, 5.68, 21.69], [2.67, 3.77, 21.72], [2.65, 0.01, 21.72], [2.65, 5.67, 21.83], [1.2, 0.06, 22.9], [4.14, 3.71, 22.84], [1.52, 3.7, 23.32], [3.85, 0.08, 23.28], [0.03, 5.62, 24.17], [2.66, 5.71, 24.34], [2.68, 1.85, 24.58], [0.02, 7.55, 24.4], [5.23, 3.77, 24.25], [0.02, 1.92, 24.36], [3.79, 3.92, 25.44], [1.53, 7.42, 25.46], [5.3, 4.22, 35.91], [1.83, 0.44, 35.84], [3.52, 0.43, 35.93], [3.0, 4.22, 35.41], [4.57, 1.72, 35.49], [0.9, 6.55, 35.55], [4.55, 6.71, 35.5], [0.91, 1.89, 35.55], [3.65, 2.87, 34.56], [1.82, 5.29, 34.71], [3.65, 5.57, 34.56], [1.83, 3.15, 34.71], [0.4, 0.44, 34.66], [2.91, 0.44, 33.44], [4.54, 4.22, 33.63], [0.95, 4.22, 33.61], [0.24, 0.44, 32.93], [1.92, 5.52, 32.86], [3.71, 2.89, 32.79], [1.93, 2.92, 32.86], [3.7, 5.54, 32.79], [1.07, 6.72, 32.01], [4.62, 1.69, 32.0], [1.09, 1.71, 32.01], [4.61, 6.74, 32.0], [2.82, 4.22, 31.96], [0.09, 4.24, 31.17], [1.99, 0.43, 31.08], [3.73, 0.44, 31.07], [2.82, 4.23, 30.24], [4.66, 1.74, 30.25], [1.09, 6.66, 30.22], [4.62, 6.7, 30.23], [1.12, 1.76, 30.21], [3.76, 2.96, 29.45], [1.94, 5.49, 29.27], [3.73, 5.5, 29.37], [1.98, 2.94, 29.27], [0.24, 0.43, 29.43], [2.87, 0.41, 28.73], [4.54, 4.24, 28.28], [0.94, 4.25, 28.41], [0.44, 0.43, 27.77], [1.85, 5.3, 27.35], [3.62, 2.71, 27.76], [1.87, 3.2, 27.39], [3.67, 5.72, 27.61], [1.02, 6.76, 26.7], [4.49, 1.33, 27.02], [0.75, 1.96, 27.12], [4.5, 7.14, 26.81], [3.38, 4.15, 26.8]], "largest_force_eV_per_A": 0.037}, "notes_on_the_results": {"warnings": ["LaAlO₃'s bare levels, and so the dipole, are those of its partly filled plane, and may be far from a real surface's. So may the line-up, where the crystals hardly bond."]}, "run_times": ["structure search with the learned potential PET-MAD and D3 (122 atoms): 685 s on 16 vCPUs (AMD EPYC).", "r²SCAN+rVV10 potentials and edges of a bulk crystal in our DFT code (10 atoms): 9 s on 16 vCPUs (Intel Xeon).", "HSE06 band edges of a bulk crystal in our DFT code (10 atoms): 6 s on 16 vCPUs (AMD EPYC).", "r²SCAN+rVV10 relaxation of a slab in our DFT code, 7 runs (52 to 122 atoms): 40 to 330 s each on 16 vCPUs (AMD EPYC, Intel Xeon).", "r²SCAN+rVV10 single point of a slab in our DFT code, 7 runs (52 to 122 atoms): 29 to 201 s each on 16 vCPUs (AMD EPYC, Intel Xeon)."]}